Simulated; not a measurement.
{"formula": "La6Rh3P", "space_group": "P2_1/m", "property": "plasma frequency and Fermi velocity", "method": {"name": "r²SCAN", "program": "The DFT code and BoltzTraP2 26.3.1", "known_error": "In our tests on 28 metals, its plasma frequencies missed the measured ones by 13% in the median and were mostly too high, most of all in the magnets Fe and FeSn, at 1.7 and 2.6 times the measured."}, "notes": ["BoltzTraP2 interpolated the bands from 1955 irreducible k-points. The sums over the Fermi surface are at 300 K, without spin–orbit coupling. The plasma frequency is Drude's, unscreened. All electrons are taken to have one mean free path λ, which isn't calculated. Correlations that make electrons heavier are left out."], "structure": {"cell": {"a": 12.047, "b": 4.195, "c": 12.087, "beta": 109.03}, "sites": [["La", "2e", 0.042, 0.25, 0.3959], ["La", "2e", 0.1033, 0.25, 0.9375], ["La", "2e", 0.3817, 0.25, 0.5422], ["La", "2e", 0.579, 0.25, 0.9031], ["La", "2e", 0.709, 0.25, 0.2411], ["La", "2e", 0.7673, 0.25, 0.7373], ["Rh", "2e", 0.0576, 0.25, 0.1655], ["Rh", "2e", 0.346, 0.25, 0.915], ["Rh", "2e", 0.8067, 0.25, 0.5067], ["P", "2e", 0.4493, 0.25, 0.3113]], "relaxed_in": "r²SCAN", "starting_structure": "a guess, made by putting other elements into a known structure and scaling its cell"}, "values": {"plasma_frequency_eV": 1.53, "rms_fermi_velocity_1e5_m_per_s": 2.19, "resistivity_times_mean_free_path_1e-16_ohm_m2": 50.3, "lowest_plasma_frequency_eV": 1.36, "highest_plasma_frequency_eV": 1.75, "resistivity_times_mean_free_path_along_best_axis_1e-16_ohm_m2": 40.3, "resistivity_times_mean_free_path_along_worst_axis_1e-16_ohm_m2": 60.7}, "ground_state": {"method": "r²SCAN", "program": "dft", "energy_above_hull_meV_per_atom": 62, "magnetic_order": "none"}, "notes_on_the_results": {"notes": ["The plasma frequency is 1.75 eV along b, 1.44 at 15° from [10−1] and 1.36 at 16° from [101], with a root mean square of 1.53. On their own k-mesh, these sums have 0.54 states per eV and atom at the Fermi level.", "The resistivity times λ is 40.3 × 10⁻¹⁶ Ω m² along b, 54.3 at 4° from [10−1] and 60.7 at 4° from [101], with a harmonic mean of 50.3."]}, "run_times": {"this_property": ["r²SCAN single point with band energies, 11 runs (20 atoms, 84 k-points): from 30 s (bands at 44 k-points) to 3.9 min (bands at 320 k-points) on 16 vCPUs, summing to 17 min.", "BoltzTraP2, band interpolation and Boltzmann transport, 5 runs (20 atoms): from 4 s (9 bands, 44 irreducible k-points) to 24 s (10 bands, 1,955 irreducible k-points) on 4 vCPUs (AMD EPYC), summing to 42 s.", "Together these used 4.6 vCPU-hours."]}}